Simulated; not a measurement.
{"material": "Fm-3m SrF₂(111) on P4/ncc Sr₃SiO₅(101)", "family": "junctions of semiconductors and insulators", "design": {"substrate": "Sr3SiO5", "film": "SrF2", "fit": 1}, "method": "One abrupt interface between two stoichiometric slabs in vacuum, at 0 K, with the film strained to the substrate. Indices are on the axes of each space group's standard setting. Each crystal was relaxed beforehand in r²SCAN+rVV10 in VASP. The learned potential PET-MAD ranked its faces and endings, and with D3 chose the arrangement, and but for magnetic metals and some other magnets set the film's thinning and inner displacements and each slab's far face, which DFT holds as they are. r²SCAN+rVV10 in our DFT code (PAW, 480 eV, dipole correction) relaxed up to 6 Å on each side of the interface, and the same atoms of each slab alone, for up to three pairs of endings. The values are those of the pair with the highest work of separation less the cost of its two cuts, which is the potential's less what the bare slabs gain in DFT. Band edges are those of the unstrained bulk crystals in HSE06, plus any spin–orbit shift from r²SCAN in VASP, lined up by the atoms' potentials in each slab's middle, and followed to the interface along any field there.", "check_against_measurements": {"summary": "The valence offsets were compared with published measurements on 103 pairs, whatever face was measured, and the conduction offsets on 40, many of them derived from measured gaps. They were 0.91 and 0.93 eV off (root mean square). Half of the valence offsets were within 0.38 eV, but 19 missed by over 1 eV, and the worst by 3.9 eV. Sorted afterwards, those with a face that is said to be made neutral by a partly filled plane, or with a warning of a field, did no better than predicting no change, and those with a gap of over 6 eV were about 1.2 eV off. The work and the dipole are unchecked. About a fifth of the library was added after this comparison: most of its magnets, ordered alloys and semimetals, every crystal of over 24 atoms, and those with Pr, Nd or a noble gas.", "properties": {"valence offset": {"bar": "missed, with a mean error in a change of 0.92 eV, against a bar of 0.35 and 1.76 for predicting no change", "least_change_taken_as_resolved": "0.95 eV"}, "conduction offset": {"bar": "missed, with a mean error in a change of 0.70 eV, against a bar of 0.35 and 1.42 for predicting no change", "least_change_taken_as_resolved": "0.95 eV"}}}, "known_limit": "Our DFT code often warns that a k-mesh, which is shifted off Γ, lacks the crystal's symmetry. For 107 bulk crystals with that warning, the HSE06 gaps were within 0.1 eV of VASP's. Its effect on the slabs is untested.", "warnings": ["Only those faces of Sr₃SiO₅ that have small cells were tried, so it may have one of lower energy.", "Nothing tests how far the two crystals would react in time, or whether this interface could be grown. Other faces, endings or oxygen contents can give very different values."], "caution": "Some of these results are doubtful; see the notes after them.", "substrate": {"formula": "Sr3SiO5", "space_group": "P4/ncc", "lattice_lengths_A": [6.902, 6.902, 10.787], "face": "(101)", "cells_in_the_ending": 1, "outer_planes_before_relaxing": "O₃, Sr₂O at 1.1 Å, Sr₂Si₂O₂ at 1.4 Å, Sr₂O at 1.8 Å (the cut goes through a plane of O₄, and leaves it partly filled, with O₃)", "on_the_relaxed_bare_face": "each element's outermost atom lies at a depth of 0.0 Å for O, 0.5 Å for Sr and 1.0 Å for Si", "hse06_gap_eV": 5.61, "r2scan_rvv10_gap_without_spin_orbit_coupling_eV": 4.64, "spin_orbit_coupling_included": true, "bare_ionisation_energy_eV": 5.8, "bare_electron_affinity_eV": 0.19}, "film": {"formula": "SrF2", "space_group": "Fm-3m", "lattice_lengths_A": [5.774, 5.774, 5.774], "face": "(111)", "cells_in_the_ending": 1, "outer_planes_before_relaxing": "F, Sr at 0.8 Å, F at 1.7 Å", "on_the_relaxed_bare_face": "each element's outermost atom lies at a depth of 0.0 Å for F and 0.8 Å for Sr", "note": "The lattice lengths are the unstrained crystal's, and the bare levels the strained film's.", "hse06_gap_eV": 9.07, "r2scan_rvv10_gap_without_spin_orbit_coupling_eV": 7.5, "spin_orbit_coupling_included": true, "bare_ionisation_energy_eV": 9.42, "bare_electron_affinity_eV": 0.35}, "fit": "6 cells of SrF₂(111) on 1 of Sr₃SiO₅(101), with [1-21] along [010], in 88.4 Å² and 234 atoms; the film is strained by +4.6% and −2.4% in the plane and −0.6% along its normal", "values": {"valence_offset_eV": -4.6, "conduction_offset_eV": -1.14, "work_of_separation_J_per_m2": 1.01, "shortest_distance_across_A": 2.27, "interface_dipole_eV": -0.98, "alignment": "staggered (type II), with the lower conduction edge in SrF₂ and the higher valence edge in Sr₃SiO₅"}, "standard_errors": {}, "definitions": {"valence_offset_eV": "The film's valence edge less the substrate's.", "conduction_offset_eV": "The film's conduction edge less the substrate's.", "work_of_separation_J_per_m2": "The energy to part the interface into two relaxed slabs, with the film still strained.", "shortest_distance_across_A": "The shortest distance between an atom of the substrate and one of the film.", "interface_dipole_eV": "How far joining raises the film's levels against the substrate's, from where a common vacuum level puts them."}, "search": ["the learned potential PET-MAD, with D3's dispersion, relaxed 32 placings of 2 pairs of endings, and has a work of separation of 1.12 J/m² for this one", "Sr₃SiO₅ ends, before relaxing and in one cell of its face, in O₃, Sr₂O at 1.1 Å, Sr₂Si₂O₂ at 1.4 Å, Sr₂O at 1.8 Å (the cut goes through a plane of O₄, and leaves it partly filled, with O₃)", "SrF₂ ends, before relaxing and in one cell of its face, in F, Sr at 0.8 Å, F at 1.7 Å"], "other_endings": ["in the same DFT with Sr₃SiO₅ ending in O₂, O at 0.5 Å, Sr₂O at 1.2 Å, Sr₂Si₂O₂ at 1.6 Å (the cut goes through a plane of O₄, and leaves it partly filled, with O₂), which ranks 0.05 J/m² behind: valence offset −4.35 eV, conduction offset −0.89 eV, dipole −0.77 eV and work of separation 1.04 J/m², with a bare ionisation energy of 5.84 eV for Sr₃SiO₅ and Sr–O nearest across (its joined cell's furthest atom, of F, moved 2.04 Å; less sure, for a rearranged joined cell and the start of a reaction or of mixing)"], "bonding": "shortest distance across 2.27 Å (Sr–O, the film's atom first); contacts within 1.17 times their covalent radii and 0.7 Å of both atoms' shortest: Sr–O 3.4 per nm² at 2.27–2.45 Å, F–Sr 10.2 per nm² at 2.49–2.94 Å", "structure": {"cell_A": [[6.902, 0.0, 0.0], [0.0, 12.807, 0.0], [0.0, 0.0, 53.76]], "symbols": "O O O Sr Sr O O Sr Si Si Sr O O Sr Sr O O O O O O Sr Sr O O Sr Si Si Sr O O Sr Sr O O O O O O Sr Sr O O Sr Si Si Sr O O Sr Sr O O O O O O Sr Sr O O Sr Si Si Sr O O Sr Sr O O O O O O Sr Sr O O Sr Si Si Sr O O Sr Sr O O O O O O Sr Sr O O Sr Si Si Sr O O Sr Sr O O O O O O Sr Sr O O Sr Si Si Sr O O Sr Sr O O O F Sr F F Sr F F Sr F F Sr F F Sr F F Sr F F Sr F F Sr F F Sr F F Sr F F Sr F F Sr F F Sr F F Sr F F Sr F F Sr F F Sr F F Sr F F Sr F F Sr F F Sr F F Sr F F Sr F F Sr F F Sr F F Sr F F Sr F F Sr F F Sr F F Sr F F Sr F F Sr F F Sr F F Sr F F Sr F F Sr F", "substrate_atoms": 126, "positions_from_the_learned_potential_A": [[4.91, 7.38, 7.33], [0.04, 10.2, 7.24], [1.44, 1.94, 7.43], [1.24, 4.51, 7.97], [4.88, 10.96, 7.73], [6.03, 0.42, 8.02], [2.39, 6.67, 7.99], [3.73, 1.69, 8.44], [0.07, 1.72, 8.31], [3.61, 7.8, 8.2], [0.26, 8.15, 8.1], [6.03, 3.08, 8.23], [3.04, 9.32, 8.21], [1.33, 11.63, 8.4], [4.84, 5.22, 8.71], [4.12, 7.47, 9.74], [3.43, 12.4, 9.41], [0.6, 1.48, 9.85], [2.82, 3.83, 9.65], [0.01, 5.54, 9.76], [5.65, 10.28, 10.04], [2.15, 6.47, 10.77], [5.64, 12.79, 10.76], [0.73, 8.53, 10.71], [4.46, 2.22, 10.98], [3.37, 9.83, 10.92], [3.46, 3.5, 11.14], [6.84, 9.91, 11.09], [6.85, 3.43, 11.24], [0.98, 11.16, 11.06], [4.25, 4.86, 11.54], [2.14, 0.49, 11.5], [5.6, 7.0, 11.54], [2.38, 3.06, 12.29], [3.45, 7.87, 12.44], [6.18, 9.65, 12.58], [4.18, 12.03, 12.61], [0.0, 1.0, 12.75], [1.08, 5.81, 12.9], [1.28, 8.33, 13.67], [4.73, 1.92, 13.67], [6.18, 3.95, 13.68], [2.38, 10.54, 13.97], [3.45, 5.43, 14.01], [0.0, 5.37, 14.05], [3.45, 11.77, 14.05], [0.0, 11.71, 14.09], [5.83, 6.59, 14.12], [2.73, 0.38, 14.42], [1.28, 2.4, 14.42], [4.73, 8.81, 14.42], [4.53, 11.32, 15.19], [3.45, 3.33, 15.35], [0.72, 5.11, 15.49], [2.73, 7.48, 15.51], [0.0, 9.26, 15.65], [5.83, 1.27, 15.81], [2.17, 10.19, 16.58], [5.62, 3.78, 16.58], [0.72, 12.21, 16.58], [4.53, 6.0, 16.88], [3.45, 0.89, 16.91], [3.45, 7.23, 16.95], [0.0, 0.82, 16.95], [0.0, 7.16, 17.0], [1.08, 2.05, 17.03], [4.18, 8.64, 17.33], [2.17, 4.26, 17.33], [5.62, 10.67, 17.33], [2.38, 6.78, 18.1], [3.45, 11.6, 18.26], [6.18, 0.56, 18.4], [4.18, 2.94, 18.42], [0.0, 4.72, 18.56], [1.08, 9.53, 18.72], [1.28, 12.05, 19.49], [4.73, 5.64, 19.49], [6.18, 7.67, 19.49], [2.38, 1.45, 19.79], [3.45, 9.15, 19.82], [0.0, 9.09, 19.86], [3.45, 2.68, 19.86], [0.0, 2.62, 19.9], [5.83, 10.31, 19.94], [2.73, 4.1, 20.23], [1.28, 6.12, 20.24], [4.73, 12.53, 20.24], [4.53, 2.24, 21.01], [3.45, 7.05, 21.16], [0.72, 8.83, 21.3], [2.73, 11.2, 21.33], [6.9, 0.21, 21.39], [5.78, 4.97, 21.72], [2.19, 1.07, 22.37], [5.63, 7.54, 22.39], [0.75, 3.17, 22.42], [4.48, 9.71, 22.74], [3.4, 4.67, 22.72], [3.43, 10.96, 22.79], [0.01, 4.57, 22.83], [6.87, 10.92, 22.87], [1.05, 5.84, 22.83], [4.19, 12.38, 23.1], [2.19, 8.07, 23.16], [5.64, 1.55, 23.14], [2.31, 10.59, 23.91], [3.47, 2.52, 24.01], [6.34, 4.31, 24.35], [4.18, 6.69, 24.18], [0.01, 8.5, 24.28], [0.89, 0.55, 24.34], [1.41, 2.85, 25.18], [4.82, 9.25, 25.39], [6.13, 11.48, 25.27], [2.52, 5.0, 25.45], [3.61, 12.64, 25.84], [0.02, 0.05, 25.65], [3.44, 6.36, 25.6], [0.18, 6.51, 25.63], [5.89, 1.32, 25.89], [2.48, 7.65, 25.88], [1.31, 9.92, 26.13], [4.63, 3.49, 25.94], [4.59, 6.06, 26.73], [3.51, 10.53, 26.81], [1.04, 12.58, 26.87], [0.18, 12.4, 46.52], [1.33, 1.73, 45.72], [2.45, 12.4, 44.89], [1.38, 1.73, 43.26], [2.5, 12.41, 42.43], [0.17, 12.41, 41.6], [2.53, 12.4, 39.93], [0.2, 12.41, 39.11], [1.33, 1.73, 38.29], [0.23, 12.4, 36.62], [1.35, 1.73, 35.8], [2.48, 12.41, 34.98], [1.38, 1.73, 33.31], [2.48, 12.39, 32.51], [0.14, 12.36, 31.65], [2.45, 12.61, 29.99], [0.16, 12.26, 29.13], [2.87, 2.14, 27.07], [0.18, 3.87, 46.52], [1.33, 6.0, 45.72], [2.45, 3.87, 44.89], [1.38, 6.0, 43.26], [2.5, 3.87, 42.43], [0.17, 3.87, 41.6], [2.53, 3.87, 39.93], [0.2, 3.87, 39.11], [1.33, 6.0, 38.29], [0.23, 3.87, 36.62], [1.35, 6.0, 35.8], [2.48, 3.87, 34.98], [1.38, 6.0, 33.31], [2.52, 3.88, 32.54], [0.17, 3.93, 31.75], [2.47, 3.77, 29.93], [0.14, 4.05, 29.41], [1.18, 5.9, 28.28], [3.64, 1.73, 46.52], [4.78, 3.86, 45.72], [5.9, 1.73, 44.89], [4.83, 3.87, 43.26], [5.95, 1.73, 42.43], [3.63, 1.73, 41.6], [5.98, 1.73, 39.93], [3.65, 1.73, 39.11], [4.78, 3.87, 38.29], [3.68, 1.73, 36.62], [4.8, 3.87, 35.8], [5.93, 1.73, 34.98], [4.83, 3.87, 33.31], [5.98, 1.69, 32.54], [3.69, 1.77, 31.7], [6.25, 1.78, 29.97], [3.8, 1.74, 29.28], [4.92, 3.76, 28.42], [0.18, 8.14, 46.52], [1.33, 10.27, 45.72], [2.45, 8.14, 44.89], [1.38, 10.27, 43.26], [2.5, 8.14, 42.43], [0.17, 8.14, 41.6], [2.53, 8.14, 39.93], [0.2, 8.14, 39.11], [1.33, 10.27, 38.29], [0.23, 8.14, 36.62], [1.35, 10.27, 35.8], [2.48, 8.14, 34.98], [1.38, 10.27, 33.31], [2.53, 8.14, 32.49], [0.22, 8.11, 31.72], [2.75, 8.04, 29.87], [0.33, 8.08, 29.31], [1.27, 10.16, 28.66], [3.64, 6.0, 46.52], [4.78, 8.13, 45.72], [5.9, 6.0, 44.89], [4.83, 8.14, 43.26], [5.95, 6.0, 42.43], [3.63, 6.0, 41.6], [5.98, 6.0, 39.93], [3.65, 6.0, 39.11], [4.78, 8.14, 38.29], [3.68, 6.0, 36.62], [4.8, 8.14, 35.8], [5.93, 6.0, 34.98], [4.83, 8.14, 33.31], [5.91, 6.02, 32.56], [3.6, 5.93, 31.59], [5.88, 6.09, 30.01], [3.6, 5.88, 29.01], [6.4, 8.42, 27.14], [3.64, 10.27, 46.52], [4.78, 12.4, 45.72], [5.9, 10.27, 44.89], [4.83, 12.4, 43.26], [5.95, 10.27, 42.43], [3.63, 10.27, 41.6], [5.98, 10.27, 39.93], [3.65, 10.27, 39.11], [4.78, 12.41, 38.29], [3.68, 10.27, 36.62], [4.8, 12.41, 35.8], [5.93, 10.27, 34.98], [4.83, 12.4, 33.31], [5.93, 10.27, 32.5], [3.58, 10.31, 31.68], [5.87, 10.11, 29.99], [3.61, 10.49, 29.1], [4.78, 12.59, 28.42]], "relaxed_positions_A": [[4.91, 7.38, 7.33], [0.04, 10.2, 7.24], [1.44, 1.94, 7.43], [1.24, 4.51, 7.97], [4.88, 10.96, 7.73], [6.03, 0.42, 8.02], [2.39, 6.67, 7.99], [3.73, 1.69, 8.44], [0.07, 1.72, 8.31], [3.61, 7.8, 8.2], [0.26, 8.15, 8.1], [6.03, 3.08, 8.23], [3.04, 9.32, 8.21], [1.33, 11.63, 8.4], [4.84, 5.22, 8.71], [4.12, 7.47, 9.74], [3.43, 12.4, 9.41], [0.6, 1.48, 9.85], [2.82, 3.83, 9.65], [0.01, 5.54, 9.76], [5.65, 10.28, 10.04], [2.15, 6.47, 10.77], [5.64, 12.79, 10.76], [0.73, 8.53, 10.71], [4.46, 2.22, 10.98], [3.37, 9.83, 10.92], [3.46, 3.5, 11.14], [6.84, 9.91, 11.09], [6.85, 3.43, 11.24], [0.98, 11.16, 11.06], [4.25, 4.86, 11.54], [2.14, 0.49, 11.5], [5.6, 7.0, 11.54], [2.38, 3.06, 12.29], [3.45, 7.87, 12.44], [6.18, 9.65, 12.58], [4.18, 12.03, 12.61], [0.0, 1.0, 12.75], [1.08, 5.81, 12.9], [1.28, 8.33, 13.67], [4.73, 1.92, 13.67], [6.18, 3.95, 13.68], [2.38, 10.54, 13.97], [3.45, 5.43, 14.01], [0.0, 5.37, 14.05], [3.45, 11.77, 14.05], [0.0, 11.71, 14.09], [5.83, 6.59, 14.12], [2.73, 0.38, 14.42], [1.28, 2.4, 14.42], [4.73, 8.81, 14.42], [4.53, 11.32, 15.19], [3.45, 3.33, 15.35], [0.72, 5.11, 15.49], [2.73, 7.48, 15.51], [0.0, 9.26, 15.65], [5.83, 1.27, 15.81], [2.17, 10.19, 16.58], [5.62, 3.78, 16.58], [0.72, 12.21, 16.58], [4.53, 6.0, 16.88], [3.45, 0.89, 16.91], [3.45, 7.23, 16.95], [0.0, 0.82, 16.95], [0.0, 7.16, 17.0], [1.08, 2.05, 17.03], [4.18, 8.64, 17.33], [2.17, 4.26, 17.33], [5.62, 10.67, 17.33], [2.38, 6.78, 18.1], [3.45, 11.6, 18.26], [6.18, 0.56, 18.4], [4.18, 2.94, 18.42], [0.0, 4.72, 18.56], [1.08, 9.53, 18.72], [1.28, 12.05, 19.49], [4.73, 5.64, 19.49], [6.18, 7.67, 19.49], [2.38, 1.45, 19.79], [3.45, 9.15, 19.82], [0.0, 9.09, 19.86], [3.45, 2.68, 19.86], [0.0, 2.62, 19.9], [5.83, 10.31, 19.94], [2.73, 4.1, 20.23], [1.28, 6.12, 20.24], [4.73, 12.53, 20.24], [4.53, 2.24, 21.01], [3.45, 7.05, 21.16], [0.72, 8.83, 21.3], [2.73, 11.2, 21.33], [6.9, 0.21, 21.42], [5.78, 4.96, 21.74], [2.18, 1.07, 22.36], [5.62, 7.53, 22.38], [0.77, 3.17, 22.46], [4.47, 9.7, 22.75], [3.4, 4.66, 22.7], [3.43, 10.96, 22.78], [0.02, 4.57, 22.85], [6.87, 10.92, 22.85], [1.05, 5.84, 22.87], [4.2, 12.37, 23.12], [2.2, 8.07, 23.14], [5.64, 1.55, 23.13], [2.32, 10.6, 23.92], [3.48, 2.51, 24.04], [6.33, 4.31, 24.37], [4.17, 6.68, 24.19], [0.01, 8.5, 24.29], [0.9, 0.55, 24.36], [1.41, 2.85, 25.18], [4.81, 9.26, 25.38], [6.14, 11.48, 25.29], [2.52, 5.01, 25.52], [3.59, 12.65, 25.76], [0.02, 0.05, 25.66], [3.45, 6.36, 25.62], [0.18, 6.51, 25.61], [5.88, 1.31, 25.92], [2.5, 7.65, 25.93], [1.3, 9.93, 26.11], [4.62, 3.49, 25.93], [4.62, 6.07, 26.74], [3.51, 10.55, 26.8], [1.05, 12.58, 26.89], [0.18, 12.4, 46.51], [1.32, 1.72, 45.7], [2.45, 12.4, 44.88], [1.38, 1.72, 43.24], [2.5, 12.4, 42.41], [0.17, 12.4, 41.59], [2.53, 12.39, 39.92], [0.2, 12.4, 39.1], [1.32, 1.72, 38.28], [0.23, 12.39, 36.61], [1.35, 1.72, 35.79], [2.47, 12.4, 34.96], [1.38, 1.72, 33.3], [2.48, 12.38, 32.47], [0.14, 12.35, 31.66], [2.44, 12.6, 30.0], [0.17, 12.25, 29.11], [2.86, 2.15, 27.08], [0.18, 3.86, 46.51], [1.32, 5.99, 45.7], [2.45, 3.86, 44.88], [1.38, 5.99, 43.24], [2.5, 3.86, 42.41], [0.17, 3.86, 41.59], [2.53, 3.86, 39.92], [0.2, 3.86, 39.1], [1.32, 5.99, 38.28], [0.23, 3.86, 36.61], [1.35, 5.99, 35.79], [2.47, 3.86, 34.96], [1.38, 5.99, 33.3], [2.52, 3.87, 32.49], [0.17, 3.92, 31.72], [2.48, 3.77, 29.94], [0.16, 4.02, 29.35], [1.19, 5.91, 28.31], [3.63, 1.72, 46.51], [4.77, 3.86, 45.7], [5.9, 1.72, 44.88], [4.83, 3.86, 43.24], [5.95, 1.72, 42.41], [3.62, 1.72, 41.59], [5.98, 1.72, 39.92], [3.65, 1.72, 39.1], [4.77, 3.86, 38.28], [3.68, 1.72, 36.61], [4.8, 3.86, 35.79], [5.92, 1.72, 34.96], [4.83, 3.86, 33.3], [5.98, 1.69, 32.49], [3.69, 1.75, 31.69], [6.26, 1.77, 29.97], [3.8, 1.72, 29.25], [4.9, 3.75, 28.44], [0.18, 8.13, 46.51], [1.32, 10.26, 45.7], [2.45, 8.13, 44.88], [1.38, 10.26, 43.24], [2.5, 8.13, 42.41], [0.17, 8.13, 41.59], [2.53, 8.13, 39.92], [0.2, 8.13, 39.1], [1.32, 10.26, 38.28], [0.23, 8.13, 36.61], [1.35, 10.26, 35.79], [2.47, 8.13, 34.96], [1.38, 10.26, 33.3], [2.54, 8.13, 32.44], [0.22, 8.1, 31.72], [2.75, 8.03, 29.89], [0.33, 8.07, 29.29], [1.27, 10.15, 28.69], [3.63, 5.99, 46.51], [4.77, 8.12, 45.7], [5.9, 5.99, 44.88], [4.83, 8.13, 43.24], [5.95, 5.99, 42.41], [3.62, 5.99, 41.59], [5.98, 5.99, 39.92], [3.65, 5.99, 39.1], [4.77, 8.13, 38.28], [3.68, 5.99, 36.61], [4.8, 8.13, 35.79], [5.92, 5.99, 34.96], [4.83, 8.13, 33.3], [5.91, 6.02, 32.51], [3.6, 5.93, 31.61], [5.88, 6.06, 30.0], [3.6, 5.87, 28.96], [6.39, 8.44, 27.15], [3.63, 10.26, 46.51], [4.77, 12.39, 45.7], [5.9, 10.26, 44.88], [4.83, 12.4, 43.24], [5.95, 10.26, 42.41], [3.62, 10.26, 41.59], [5.98, 10.26, 39.92], [3.65, 10.26, 39.1], [4.77, 12.4, 38.28], [3.68, 10.26, 36.61], [4.8, 12.4, 35.79], [5.92, 10.26, 34.96], [4.83, 12.39, 33.3], [5.93, 10.26, 32.46], [3.58, 10.3, 31.69], [5.87, 10.08, 30.0], [3.61, 10.47, 29.06], [4.79, 12.55, 28.5]], "largest_force_eV_per_A": 0.062}, "notes_on_the_results": {"warnings": ["Sr₃SiO₅'s bare levels, and so the dipole, are those of its partly filled plane, and may be far from a real surface's. So may the line-up, where the crystals hardly bond.", "The joined cell has rearranged, moving an atom of F in SrF₂ by 2.0 Å, and another search could end elsewhere.", "The crystals have begun to react or mix, and the values include that. These atoms have lost at least half of their shortest bonds to their own crystal, and are bonded to the other: 2 F of SrF₂ (from Sr to Sr).", "Alone, the slab of Sr₃SiO₅ has rearranged, moving an atom of O by 1.3 Å. Its bare levels are that slab's, and the work is measured against it."]}, "run_times": ["structure search with the learned potential PET-MAD and D3 (234 atoms): 970 s on 16 vCPUs (AMD EPYC).", "r²SCAN+rVV10 potentials and edges of a bulk crystal in our DFT code, 2 runs (3 to 36 atoms): 8 to 10 s each on 16 vCPUs (AMD EPYC, Intel Xeon).", "HSE06 band edges of a bulk crystal in our DFT code (36 atoms): 8 s on 60 vCPUs (AMD EPYC).", "HSE06 band edges of a bulk crystal in our DFT code (3 atoms): 9 s on 16 vCPUs (Intel Xeon).", "r²SCAN+rVV10 relaxation of a slab in our DFT code, 5 runs (108 to 234 atoms): 37 to 973 s each on 16 vCPUs (AMD EPYC, Intel Xeon).", "r²SCAN+rVV10 single point of a slab in our DFT code, 5 runs (108 to 234 atoms): 56 to 343 s each on 16 vCPUs (AMD EPYC, Intel Xeon)."]}